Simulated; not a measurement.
{"reaction": "InCl3 + SiH3N(CH3)2 → In(N(CH3)2)Cl2 + SiH3Cl", "what": "Exchange of ligands in the gas: Cl on In changes places with N(CH3)2 on the Si of SiH3N(CH3)2.", "about": "One reaction of two uncharged molecules in the gas. The first is a precursor for atomic layer or chemical vapour deposition, a fragment of one or the product of its earlier exchanges, and the other a co-reactant, etchant, by-product or radical that it may meet. Such reactions run where doses overlap, and are only analogues of those on a surface. The reaction was listed by rule, so the same pair may react faster in another way, and its molecules may never have been made. Each is taken as a monomer, though some, such as BH3 and many of Al's, dimerise. Formulas show which atoms are joined, and no multiple bonds.", "method": {"program": "PySCF 2.15.1, in Gaussian basis sets with density fitting. Elements beyond Kr have scalar-relativistic core potentials, and lighter ones no relativity.", "search": "The learned potential OrbMol-v2 searched each molecule's shapes, conformers and spins. It sought the path from random guesses with the bonds half made, and by drawing the free molecules together, and followed each saddle down on both sides. Isomers of one complex are taken to interconvert freely.", "structures": "The lowest few forms of each molecule and the lowest path's saddles were relaxed in ωB97X-D3(BJ), in def2-TZVP with def2-SVP on C and H. So were that path's intermediates, and the reactants' complex and the deepest one where the potential binds them by over 34 kJ/mol, in one whole spin. That functional also gave the harmonic vibrations (by finite differences), the dipoles, the Mayer bond orders and the Hirshfeld charges, whose free atoms are spherical, spin-restricted Hartree–Fock ones.", "energies": "Single points on those structures in def2-TZVPD, with no counterpoise correction. ωB97M-V is the main method, and each molecule has the spin that is lowest in it. Open shells are unrestricted, and so is a singlet saddle, pair's complex or molecule with a partly filled d shell, where ωB97X-D3(BJ) finds that lower. Those states were tested for stability only in that functional, from which the others start. The d⁰ molecules of Cr, Ru and Os were tested too, unless a doubt says otherwise, but are taken as open shells only where all four functionals prefer that by 8 kJ/mol or more, since exact exchange favours it. Other singlet molecules are restricted and untested. r²SCAN has no exact exchange, and usually puts barriers too low. Spin–orbit coupling is left out, but for the levels of free O, OH and halogen atoms, which are from separate first-order PBE0 runs in our DFT code.", "CCSD(T)": "On restricted Hartree–Fock orbitals with a frozen core, in def2-TZVPP, plus MP2's change on going to def2-QZVPP. It isn't extrapolated to a complete basis. Transition metals' outer s and p shells, and the d shells of Ga to Br and In to I, are correlated in these valence bases with no counterpoise correction, which overbinds their saddles and complexes (by up to 26 kJ/mol, or 39%, in a few tests in MP2).", "thermal_terms": "Ideal gases at 1 bar, of rigid rotors with unscaled harmonic vibrations, each in one conformer. The entropy of modes under about 100 cm⁻¹ is damped by Grimme's formula. All the methods share these terms.", "rates": "Transition-state theory from the free reactants over each saddle, with Eckart's tunnelling. That is in series with their meeting, as hard spheres 5 Å across, and with the products' parting, by detailed balance with such a meeting (or for a single product, with its falling apart at kT/h). They're forward rates, in the limit of high pressure, with any complex in a steady state. An error of 10 kJ/mol changes one eightfold at 300 °C. The shared entropies' error can be tenfold too, and isn't in the spread."}, "known_errors": ["Against measurements on small molecules, ωB97M-V missed three of our five marks. Its reaction enthalpies are off by 7 kJ/mol on average (8%) in 27 cases with no transition metal, which passed, and by 20 (24%) in 14 with one, which missed. Its 16 rates of abstraction are off threefold on average, which passed. Its 12 other rates are off twentyfold, and their changes between like cases by 106%, which missed. The worst are its only two of transition metals: Ti(NMe2)4 with NH3 is ten million times too slow, for no known reason, and Fe(CO)4 with H2, which changes spin, 20,000 times too fast. Its 20 activation energies are off by 7 kJ/mol (42%), which missed. In that order CCSD(T), which lacks that Ti case, is off by 6%, 16%, elevenfold, eightfold and 21%. Four more cases have no calculated rate. Nearly all the rates are of silanes and germanes, and none is of Mo, W, Ru, Rh or Ir, nor of an exchange between centres, a silylation, an addition to an oxo or a transfer of O.", "In 47 random cases with a rate, most of them small, a separate search from other random starts gave one over ten times higher in 1 (2%), by 300,000 times, and over ten times lower in 2.", "DFT refines only the potential's lowest saddle for a stage, unless that fails. "], "molecules": {"InCl3": {"spin": "singlet", "reacting_bonds": ["In–Cl 2.28 Å, order 1.06"], "charges_e": ["In +0.67"], "dipole_D": 0.01, "symmetry_number": 6}, "SiH3N(CH3)2": {"spin": "singlet", "reacting_bonds": ["Si–N 1.72 Å, order 1.11"], "charges_e": ["Si +0.34"], "dipole_D": 1.06, "symmetry_number": 1}, "In(N(CH3)2)Cl2": {"spin": "singlet", "reacting_bonds": ["In–N 1.98 Å, order 1.10"], "charges_e": ["In +0.66"], "dipole_D": 2.94, "symmetry_number": 2}, "SiH3Cl": {"spin": "singlet", "reacting_bonds": ["Si–Cl 2.05 Å, order 1.13"], "charges_e": ["Si +0.34"], "dipole_D": 1.34, "symmetry_number": 3}}, "reaction_enthalpy_at_298_K_kJ_mol": {"ωB97M-V": 47.0, "PW6B95-D3(BJ)": 47.7, "PBE0-D3(BJ)": 46.1, "r²SCAN-D4": 44.9, "CCSD(T)": 38.8, "range": "8.9 kJ/mol, 20% of their mean size", "signs": "agree"}, "of_which_zero_point_kJ_mol": -1.4, "reaction_entropy_at_298_K_J_mol_K": -5.7, "ωB97M-V_reaction_free_energy_at_1_bar_kJ_mol": {"100 °C": 49.6, "200 °C": 50.8, "300 °C": 52.1, "400 °C": 53.5}, "paths": [{"whole_spin": "singlet", "tries": 64, "path": "The lowest found. A lower one may exist.", "stages": [{"no_barrier": "On the potential the free products can fall together into the reactants' complex with no barrier. ωB97X-D3(BJ) single points at 20 places on that approach, from +2 to -202 kJ/mol over those molecules in their lowest spins, show none over 4 kJ/mol, though one between two of them wouldn't show, and that functional and basis tend to bind more than ωB97M-V does."}], "lowest_complexes_found": [{"what": "the reactants' complex", "enthalpy_over_the_free_reactants_at_298_K_kJ_mol": {"ωB97M-V": -124.8, "PW6B95-D3(BJ)": -114.1, "PBE0-D3(BJ)": -118.5, "r²SCAN-D4": -119.8, "range": "10.7 kJ/mol, 9% of their mean size", "signs": "agree"}, "entropy_at_298_K_J_mol_K": -173.3, "parting": ["In–Cl 2.32 Å, order 0.97", "Si–N 1.79 Å, order 0.89"], "forming": ["In–N 2.25 Å, order 0.38", "Si–Cl 3.86 Å, order 0.00"], "charge_on_the_first_reactants_atoms_e": -0.29}]}], "rates": {"no_saddle": "The methods enter only by the reaction's free energy, so their agreement says nothing of the rate's error.", "°C": [100, 200, 300, 400], "log10_rate_constant_cm3_per_molecule_and_s": {"ωB97M-V": [-16.5, -15.1, -14.2, -13.5], "PW6B95-D3(BJ)": [-16.5, -15.1, -14.2, -13.6], "PBE0-D3(BJ)": [-16.3, -15.0, -14.1, -13.5], "r²SCAN-D4": [-16.1, -14.8, -14.0, -13.4], "CCSD(T)": [-15.3, -14.2, -13.4, -12.9], "range": [1.2, 0.9, 0.8, 0.7]}, "ωB97M-V_log10_chance_per_collision": [-6.9, -5.6, -4.7, -4.1], "ωB97M-V_limited_at_300_°C_by": "the products' parting, so this is only a ceiling, and the need to line up can make the real rate far lower"}, "run_times": ["search over shapes, conformers and spins, with the learned potential OrbMol-v2, 4 runs (4 to 13 atoms): 12 to 20 s each on 4 vCPUs (AMD EPYC).", "ωB97X-D3(BJ) relaxations and vibrations, and single points in four functionals, in PySCF, 2 runs (4 to 12 atoms): 74 to 426 s each on 8 vCPUs (AMD EPYC, Intel Xeon).", "ωB97X-D3(BJ) relaxations and vibrations, and single points in four functionals, in PySCF, 2 runs (5 to 13 atoms): 37 to 245 s each on 4 vCPUs (AMD EPYC).", "search for a reaction's path, with the learned potential OrbMol-v2 (17 atoms): 427 s on 16 vCPUs (AMD EPYC).", "ωB97X-D3(BJ) single points along a path, in PySCF (17 atoms): 485 s on 8 vCPUs (AMD EPYC).", "ωB97X-D3(BJ) relaxation of a complex, its vibrations, and single points in four functionals, in PySCF (17 atoms): 1,171 s on 8 vCPUs (AMD EPYC).", "CCSD(T) in a triple-zeta basis, and MP2 in that and a quadruple-zeta one, in PySCF, 2 runs (4 to 13 atoms): 120 to 349 s each on 8 vCPUs (AMD EPYC).", "CCSD(T) in a triple-zeta basis, and MP2 in that and a quadruple-zeta one, in PySCF (12 atoms): 641 s on 16 vCPUs (AMD EPYC).", "CCSD(T) in a triple-zeta basis, and MP2 in that and a quadruple-zeta one, in PySCF (5 atoms): 24 s on 4 vCPUs (AMD EPYC)."]}